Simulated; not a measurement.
{"formula": "Ga2Al2Sb2O9", "space_group": "Pbam", "property": "effective masses", "method": {"name": "r²SCAN without spin–orbit coupling or phonons, as the bare bands' conductivity masses, averaged over each edge's carriers at 300 K", "program": "The DFT code and BoltzTraP2 26.3.1", "known_error": "We have no test on bands as narrow as its holes', whose masses depend strongly on the functional, and whose real carriers often hop as small polarons, while in our tests the electrons' masses of 12 semiconductors were 8% off HSE06's."}, "notes": ["A carrier's mass is the harmonic mean over directions.", "The distance to the next band is the least at one k-point, among the states within 0.1 eV of the edge.", "Coordinates of k are in the reciprocal axes of the conventional cell.", "The remaining notes are on the crystal's structure and ground state.", "The gap in r²SCAN is typically 20 to 30% too narrow, by our tests."], "structure": {"cell": {"a": 7.917, "b": 8.019, "c": 5.738}, "sites": [["Ga", "4g", 0.155, 0.3372, 0], ["Al", "4e", 0, 0, 0.2419], ["Sb", "4h", 0.1801, 0.6673, 0.5], ["O", "2c", 0, 0.5, 0], ["O", "4g", 0.1234, 0.904, 0], ["O", "4h", 0.1365, 0.919, 0.5], ["O", "8i", 0.1399, 0.1956, 0.2581]], "relaxed_in": "r²SCAN", "starting_structure": "a guess, made by putting other elements into another crystal's structure, and relaxing or resizing it with learned potentials"}, "values": {"electron_mass_mₑ": 0.65, "electron_masses_by_direction_mₑ": {"along c": 0.5, "along a": 0.54, "along b": 1.4}, "electron_density_of_states_mass_mₑ": 0.7, "effective_density_of_conduction_states_at_300_K_per_cm3": 1.5e+19, "conduction_bottom_at": "zone-boundary point k = (0, 0, 0.5)", "distance_to_the_next_conduction_band_eV": 0.88, "hole_mass_mₑ": 3.3, "hole_masses_by_direction_mₑ": {"along a": 1.9, "along b": 4.9, "along c": 5.2}, "hole_density_of_states_mass_mₑ": 4.5, "effective_density_of_valence_states_at_300_K_per_cm3": 2.4e+20, "valence_top_at": "Γ", "distance_to_the_next_valence_band_eV": 0.0}, "ground_state": {"method": "r²SCAN", "program": "dft", "energy_above_hull_meV_per_atom": 0, "magnetic_order": "none"}, "run_times": {"this_property": ["r²SCAN single point with band energies, 5 runs (30 atoms, 24 k-points): from 12 s (bands at 39 k-points) to 44 s (bands at 320 k-points) on 16 vCPUs (AMD EPYC), summing to 2.5 min.", "r²SCAN single point with band energies (30 atoms, 24 k-points, bands at 8 k-points): 17 s on 4 vCPUs (AMD EPYC).", "BoltzTraP2, band interpolation and Boltzmann transport (30 atoms, 5 bands, 490 irreducible k-points): 15 s on 4 vCPUs (AMD EPYC).", "Together these used 43 vCPU-minutes."]}}